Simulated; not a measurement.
{"formula": "Hf2Nb2Al3", "space_group": "P6/mmm", "property": "orbital make-up of the electronic states", "method": {"name": "r²SCAN, with Löwdin's projections of the states", "program": "our DFT code", "known_error": "In our tests on 61 crystals, our DFT code and VASP agreed within 0.05 eV on a centre and 1 point on a share nine times in ten, but another choice of orbitals often changes a share by 10 to 60% of itself, and typically moves a centre by 0.1 eV, or by 0.3 for an early metal's d and 0.7 for a metal's p."}, "notes": ["Our DFT code projects the states on free atoms' orbitals, made orthogonal by Löwdin's method, and our own script averages over energy, so counts and shares are approximate.", "A shell's centre is the mean energy of the middle 80% of its filled states, over all its element's atoms, and its marks are the means around their 10% and 90% points. Its count includes its share of the bonds, so a formally empty shell has one too.", "Energies are from the Fermi level, and states are counted down to −17 eV. A shell may have gaps between its marks, so its centre is a mean and needn't be a level. Weight in a distant band can pull a mark far out, and the centre too.", "Densities of states are of both spins, and are converged to about 5%, except beside narrow peaks and in dips. Those at the Fermi level are averaged over about 0.1 eV, so beside a steep edge they take in its tail.", "The rest of the states lies in shells that aren't named, such as most elements' outer s, or in no orbital, as between the atoms. Most metals' empty p shells aren't projected on, so their neighbours' counts and shares take in part of that weight.", "These states are calculated without spin–orbit coupling, which would split Hf 5d."], "values": {"filled_shells": {"Hf 5d": {"electrons_per_atom": 3.0, "centre_eV": -1.96, "lower_mark_eV": -4.6, "upper_mark_eV": -0.5}, "Nb 4d": {"electrons_per_atom": 4.3, "centre_eV": -2.16, "lower_mark_eV": -4.3, "upper_mark_eV": -0.7}, "Al 3p": {"electrons_per_atom": 2.3, "centre_eV": -3.47, "lower_mark_eV": -7.1, "upper_mark_eV": -1.2}}, "states_at_the_fermi_level_per_eV_per_atom": 0.44, "mean_states_per_eV_per_atom_in_ranges_from_the_fermi_level": {"−1.5 to 0 eV": 0.55, "−0.3 to 0 eV": 0.43, "0 to 0.3 eV": 0.5, "0 to 1.5 eV": 0.66}, "shares_at_the_fermi_level_percent": {"Nb 4d": 40, "Hf 5d": 39, "Al 3p": 10, "the rest": 10}, "states_at_the_fermi_level_per_eV_per_atom_of_its_element": {"Hf 5d": 0.6, "Nb 4d": 0.62, "Al 3p": 0.11}}, "structure": {"cell": {"a": 5.253, "c": 5.211}, "sites": [["Hf", "2c", "1/3", "2/3", 0], ["Nb", "2e", 0, 0, 0.2326], ["Al", "3g", 0.5, 0, 0.5]], "relaxed_in": "r²SCAN", "starting_structure": "a guess, made by putting other elements into another crystal's structure, and relaxing or resizing it with learned potentials"}, "ground_state": {"method": "r²SCAN", "program": "our DFT code", "energy_above_hull_meV_per_atom": 0, "magnetic_order": "none"}, "notes_on_the_results": {"notes": ["Within 1.5 eV of the Fermi level the density of states, per eV and atom and averaged over about 0.1 eV, is highest (1.16) at the lower end of that range. Within 1.5 eV of the Fermi level it is lowest (0.41) at +0.10 eV."]}, "run_times": {"this_property": ["Our DFT code, r²SCAN single point with density of states (7 atoms, 448 k-points, 2,925-point k-mesh for the density of states): 29 s on 4 vCPUs (AMD EPYC)."]}}